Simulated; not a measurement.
{"property": "how strain changes a point defect's energies", "host": "diamond", "formula": "C", "defect": "N on a site of C paired with S on a site of C", "symbol": "N_C–S_C", "method": "Plane-wave PAW DFT, in a supercell of 256 sites with one k-point away from Γ, Gaussian smearing of 0.01 eV and no symmetry, at 0 K and without vibrations, dispersion or spin–orbit coupling. Each charge starts from its own lowest site, structure and spin, which a search of many sites, rebonded shapes and random moves had found in r²SCAN and HSE06, without strain and with an older build. HSE06 relaxed the atoms to 0.005 eV/Å without strain, and to 0.01 at each strain of the series. DD-r²SCAN and r²SCAN each moved the atoms again, without strain. Each method has its own lattice and elastic constants, and its cutoff's middle is 510 eV in HSE06, 570 eV in DD-r²SCAN and 570 eV in r²SCAN. DD-r²SCAN is a dielectric-dependent global hybrid on r²SCAN, whose 17.3% of exact exchange is the inverse of r²SCAN's optical permittivity. G₀W₀ gives only the slope of the host's gap, on r²SCAN's orbitals and lattice and among 6×6×6 k-points. Each relaxed cell was searched for lower electronic states, with an open shell's net spin held. A strained one starts from the unstrained structure and magnetic order, so another form may come lower under strain. Dipoles come from the stress less the perfect supercell's, averaged over the defect's own symmetry. Charged formation energies have Kumagai and Oba's correction, with r²SCAN's static permittivity and its slope in the strain. Their dipoles take the band edge's own slope, in place of the program's estimated offset.", "known_error": "Against measurements, and as a share of their mean size, HSE06 missed the volumes of 12 dopants in Si, Ge, GaAs and diamond by 20% on average, the pressure shifts of 16 levels in Si, Ge, GaAs and InP by 19%, and the traceless dipoles of 6 defects in Si and diamond by 26%, with every clear sign right. Most of those levels' shifts are largely the band's own. No other host was checked, and so no oxide or nitride.", "definitions": "Strain and stress are positive in tension. The conventional cell's a lies along x and its b in the plane of x and y, and tensors are listed as xx, yy, zz, yz, xz and xy. The elastic dipole is minus the formation energy's slope in the strain, with the atoms' chemical potentials fixed. The relaxation volume is that energy's slope in the pressure, where 1 Å³ is 6.24 meV/GPa. It's the crystal's change of volume at a fixed number of sites. An atom's listed neighbours are only its nearest, and may leave out bonds that are over about a tenth longer. A charged defect's values depend on where its electrons go, and have the Fermi level tied to the valence band's top unless they name the conduction band. Where a strain splits either edge, dipoles and slopes take its mean, while the series takes the highest valence state and the lowest conduction one. Under biaxial strain the crystal is a film on the named plane with a free face, and under uniaxial stress a bar along the named direction with free sides, both by linear elasticity. Slopes are for the printed orientation under each equivalent plane or direction. The series takes at each sign the one that lowers the energy most, as if the defect could turn. Each charge is oriented and turned by itself, so the difference of two charges' printed slopes needn't be a level's.", "notes": ["By the search it can also take the charge -1, at which it wasn't strained."], "host_crystal": {"space_group": "Fd-3m", "a_b_c_Å": {"HSE06": [3.546, 3.546, 3.546], "DD-r²SCAN": [3.546, 3.546, 3.546], "r²SCAN": [3.56, 3.56, 3.56]}, "volume_per_atom_Å3": {"HSE06": 5.57, "DD-r²SCAN": 5.57, "r²SCAN": 5.64}, "bulk_modulus_GPa": {"HSE06": 470, "DD-r²SCAN": 471, "r²SCAN": 451}, "elastic_constants_in_HSE06_GPa": {"C11": 1138, "C12": 137, "C44": 609}, "band_gap_eV": {"HSE06": 5.33, "DD-r²SCAN": 5.62, "r²SCAN": 4.36}, "gap_under_pressure_meV_per_GPa": {"HSE06": 5.3, "DD-r²SCAN": 5.5, "r²SCAN": 5.2, "G₀W₀": 6.2}, "dipole_to_add_per_unit_charge_for_the_conduction_band_in_HSE06_eV": [2.5, 2.5, 2.5, 0.0, 0.0, 0.0]}, "states": [{"charge": 2, "net_spin_μB": 1, "structure_in_HSE06": {"point_group_within_0.04_Å": "3m", "in_words": "One S has 3 C at 1.67 Å and 1 N at 1.97 Å, and lies on a site of C, which in the perfect crystal has 4 neighbours at a mean 1.53 Å. One N has 3 C at 1.48 Å, and lies 0.34 Å from a site of C, which in the perfect crystal has 4 neighbours at a mean 1.53 Å. The largest moments, in μB, are 0.39 on N and 0.31 on S.", "nearest_atoms_Å": ["S -0.57 0.57 -0.57", "N 0.57 -0.57 0.57", "C 1.31 -1.31 -0.48", "C -0.48 -1.31 1.31", "C 1.31 0.48 1.31", "C 0.45 1.51 -1.51", "C -1.51 -0.45 -1.51", "C -1.51 1.51 0.45"]}, "Bader_charges_and_volumes_in_HSE06": "S +0.49 e and 9.3 Å³; N -1.00 e and 6.8 Å³", "elastic_dipole_eV": {"HSE06": [25.3, 25.3, 25.3, -6.0, 6.0, -6.0], "DD-r²SCAN": [25.7, 25.7, 25.7, -6.1, 6.1, -6.1], "r²SCAN": [25.5, 25.5, 25.5, -6.0, 6.0, -6.0]}, "relaxation_volume_Å3": {"HSE06": 8.6, "DD-r²SCAN": 8.7, "r²SCAN": 9.0}, "relaxation_volume_with_the_Fermi_level_at_the_conduction_band_Å3": {"HSE06": 10.3, "DD-r²SCAN": 10.5, "r²SCAN": 10.7}, "slopes_of_the_formation_energy": {"meV_per_%_of_biaxial_strain": {"(0 0 1), (0 1 0), (1 0 0)": {"HSE06": -445, "DD-r²SCAN": -458, "r²SCAN": -454}}, "meV_per_%_of_strain_under_uniaxial_stress": {"[1 1 0], [1 0 -1], [0 1 1]": {"HSE06": -160, "DD-r²SCAN": -165, "r²SCAN": -163}, "[1 -1 0], [1 0 1], [0 1 -1]": {"HSE06": -282, "DD-r²SCAN": -288, "r²SCAN": -285}}}}, {"charge": 1, "net_spin_μB": 0, "structure_in_HSE06": {"point_group_within_0.04_Å": "3m", "in_words": "One S has 3 C at 1.67 Å, and lies on a site of C, which in the perfect crystal has 4 neighbours at a mean 1.53 Å. One N has 3 C at 1.44 Å, and lies 0.51 Å from a site of C, which in the perfect crystal has 4 neighbours at a mean 1.53 Å.", "nearest_atoms_Å": ["S -0.62 0.62 -0.62", "N 0.62 -0.62 0.62", "C 1.26 -1.26 -0.50", "C -0.50 -1.26 1.26", "C 1.26 0.50 1.26", "C 0.38 1.57 -1.57", "C -1.57 -0.38 -1.57", "C -1.57 1.57 0.38"]}, "Bader_charges_and_volumes_in_HSE06": "S +0.47 e and 9.5 Å³; N -1.18 e and 6.8 Å³", "elastic_dipole_eV": {"HSE06": [26.9, 26.9, 26.9, -10.7, 10.7, -10.7], "DD-r²SCAN": [27.4, 27.4, 27.4, -10.9, 10.9, -10.9], "r²SCAN": [26.9, 26.9, 26.9, -10.6, 10.6, -10.6]}, "relaxation_volume_Å3": {"HSE06": 9.1, "DD-r²SCAN": 9.3, "r²SCAN": 9.5}, "relaxation_volume_with_the_Fermi_level_at_the_conduction_band_Å3": {"HSE06": 10.0, "DD-r²SCAN": 10.2, "r²SCAN": 10.4}, "slopes_of_the_formation_energy": {"meV_per_%_of_biaxial_strain": {"(0 0 1), (0 1 0), (1 0 0)": {"HSE06": -473, "DD-r²SCAN": -486, "r²SCAN": -479}}, "meV_per_%_of_strain_under_uniaxial_stress": {"[1 1 0], [1 0 -1], [0 1 1]": {"HSE06": -126, "DD-r²SCAN": -131, "r²SCAN": -130}, "[1 -1 0], [1 0 1], [0 1 -1]": {"HSE06": -342, "DD-r²SCAN": -351, "r²SCAN": -344}}}}], "levels": [{"transition": "(+2/+1)", "above_the_valence_band_eV": {"HSE06": 0.59, "DD-r²SCAN": 0.8, "r²SCAN": 0.21}, "growth_of_its_distance_from_the_valence_band_meV_per_GPa": {"HSE06": 3, "DD-r²SCAN": 3, "r²SCAN": 3}, "growth_of_its_distance_from_the_conduction_band_meV_per_GPa": {"HSE06": 2, "DD-r²SCAN": 2, "r²SCAN": 2}}], "agreement_of_the_methods": "Each of the defect's volumes and slopes has 3 methods. Of the 10 that aren't close to zero, they agree on every sign, and their range is a median 3% of the largest size.", "series_in_HSE06": {"hydrostatic_pressure": {"volume_change_%": [-1.5, 0.0, 1.5], "pressure_GPa": [7.27, 0.0, -6.85], "band_gap_eV": [5.366, 5.328, 5.291], "charge_+2": {"change_in_formation_energy_meV": [384, 0, -376], "the_same_at_the_conduction_band_meV": [460, 0, -450], "mean_distance_from_S_to_its_3_nearest_C_Å": [1.666, 1.674, 1.682], "mean_distance_from_N_to_its_3_nearest_C_Å": [1.477, 1.484, 1.49]}, "charge_+1": {"change_in_formation_energy_meV": [408, 0, -398], "the_same_at_the_conduction_band_meV": [446, 0, -435], "mean_distance_from_S_to_its_3_nearest_C_Å": [1.665, 1.672, 1.679], "mean_distance_from_N_to_its_3_nearest_C_Å": [1.433, 1.439, 1.445]}, "(+2/+1)_above_the_valence_band_eV": [0.616, 0.593, 0.571]}, "biaxial_strain_on_(0 0 1)_unless_another_is_named": {"strain_%": [-2.0, -1.0, 0.0, 1.0, 2.0], "stress_GPa": [-26.73, -12.88, 0.0, 11.97, 23.08], "volume_change_per_unit_strain": 1.76, "band_gap_eV": [5.069, 5.2, 5.328, 4.952, 4.591], "rise_of_the_valence_top_beyond_its_mean_slope_meV": [146, 69, 0, 130, 254], "what_spin–orbit_coupling_would_add_to_that_rise_meV": [0, 0, 0, -5, -5], "charge_+2": {"change_in_formation_energy_meV": [1168, 581, 0, -190, -395], "the_same_at_the_conduction_band_meV": [650, 325, 0, -942, -1869], "mean_distance_from_S_to_its_3_nearest_C_Å": [1.656, 1.665, 1.674, 1.684, 1.694], "mean_distance_from_N_to_its_3_nearest_C_Å": [1.468, 1.476, 1.484, 1.492, 1.5]}, "charge_+1": {"change_in_formation_energy_meV": [1064, 535, 0, -349, -716], "the_same_at_the_conduction_band_meV": [805, 407, 0, -725, -1453], "mean_distance_from_S_to_its_3_nearest_C_Å": [1.655, 1.664, 1.672, 1.681, 1.69], "mean_distance_from_N_to_its_3_nearest_C_Å": [1.426, 1.433, 1.439, 1.447, 1.454]}, "(+2/+1)_above_the_valence_band_eV": [0.489, 0.547, 0.593, 0.433, 0.272]}, "uniaxial_stress_along_[1 1 0]_unless_another_is_named": {"strain_%": [-1.0, 0.0, 1.0], "stress_GPa": [-12.67, 0.0, 11.93], "volume_change_per_unit_strain": 0.87, "band_gap_eV": [5.247, 5.328, 5.13], "rise_of_the_valence_top_beyond_its_mean_slope_meV": [52, 0, 63], "what_spin–orbit_coupling_would_add_to_that_rise_meV": [-4, 0, -4], "charge_+2": {"direction": ["[1 1 0]", null, "[1 -1 0]"], "change_in_formation_energy_meV": [263, 0, -163], "the_same_at_the_conduction_band_meV": [101, 0, -559], "mean_distance_from_S_to_its_3_nearest_C_Å": [1.669, 1.674, 1.678], "mean_distance_from_N_to_its_3_nearest_C_Å": [1.477, 1.484, 1.485]}, "charge_+1": {"direction": ["[1 1 0]", null, "[1 -1 0]"], "change_in_formation_energy_meV": [178, 0, -291], "the_same_at_the_conduction_band_meV": [97, 0, -489], "mean_distance_from_S_to_its_3_nearest_C_Å": [1.667, 1.672, 1.675], "mean_distance_from_N_to_its_3_nearest_C_Å": [1.434, 1.439, 1.441]}, "(+2/+1)_above_the_valence_band_eV": [0.507, 0.593, 0.465]}}, "run_times": ["HSE06 relaxation and search for lower states of the perfect supercell, in the DFT code (256 atoms): 982 s on 8 vCPUs (AMD EPYC).", "HSE06 relaxation and search for lower states, in the DFT code, 2 runs (256 atoms): 26 to 28 s each on one H100.", "HSE06 relaxations and searches for lower states under strain of the perfect supercell, in the DFT code, 4 runs (256 atoms): 34 to 77 s each on one H200.", "HSE06 relaxations and searches for lower states under strain, in the DFT code, 2 runs (256 atoms): 150 to 158 s each on one H100.", "DD-r²SCAN relaxation and search for lower states of the perfect supercell, in the DFT code (256 atoms): 31 s on one H200.", "DD-r²SCAN relaxation and search for lower states, in the DFT code, 2 runs (256 atoms): 34 to 35 s each on one H100.", "r²SCAN relaxation and search for lower states of the perfect supercell, in the DFT code (256 atoms): 198 s on 8 vCPUs (AMD EPYC).", "r²SCAN relaxation and search for lower states, in the DFT code, 2 runs (256 atoms): 174 to 275 s each on 8 vCPUs (AMD EPYC 9755)."]}